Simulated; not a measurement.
{"material": "P6₃mc InN(11-20) on I-42d AgAlS₂(101)", "family": "junctions of semiconductors and insulators", "design": {"substrate": "AgAlS2", "film": "InN", "fit": 1}, "method": "One abrupt interface between two stoichiometric slabs in vacuum, at 0 K, with the film strained to the substrate. Indices are on the axes of each space group's standard setting. Each crystal was relaxed beforehand in r²SCAN+rVV10 in VASP. The learned potential PET-MAD ranked its faces and endings, and with D3 chose the arrangement, and but for magnetic metals and some other magnets set the film's thinning and inner displacements and each slab's far face, which DFT holds as they are. r²SCAN+rVV10 in our DFT code (PAW, 480 eV, dipole correction) relaxed up to 6 Å on each side of the interface, and the same atoms of each slab alone, for up to three pairs of endings. The values are those of the pair with the highest work of separation less the cost of its two cuts, which is the potential's less what the bare slabs gain in DFT. Band edges are those of the unstrained bulk crystals in HSE06, plus any spin–orbit shift from r²SCAN in VASP, lined up by the atoms' potentials in each slab's middle, and followed to the interface along any field there.", "check_against_measurements": {"summary": "The valence offsets were compared with published measurements on 103 pairs, whatever face was measured, and the conduction offsets on 40, many of them derived from measured gaps. They were 0.91 and 0.93 eV off (root mean square). Half of the valence offsets were within 0.38 eV, but 19 missed by over 1 eV, and the worst by 3.9 eV. Sorted afterwards, those with a face that is said to be made neutral by a partly filled plane, or with a warning of a field, did no better than predicting no change, and those with a gap of over 6 eV were about 1.2 eV off. The work and the dipole are unchecked. About a fifth of the library was added after this comparison: most of its magnets, ordered alloys and semimetals, every crystal of over 24 atoms, and those with Pr, Nd or a noble gas.", "properties": {"valence offset": {"bar": "missed, with a mean error in a change of 0.92 eV, against a bar of 0.35 and 1.76 for predicting no change", "least_change_taken_as_resolved": "0.95 eV"}, "conduction offset": {"bar": "missed, with a mean error in a change of 0.70 eV, against a bar of 0.35 and 1.42 for predicting no change", "least_change_taken_as_resolved": "0.95 eV"}}}, "known_limit": "Our DFT code often warns that a k-mesh, which is shifted off Γ, lacks the crystal's symmetry. For 107 bulk crystals with that warning, the HSE06 gaps were within 0.1 eV of VASP's. Its effect on the slabs is untested.", "warnings": ["Nothing tests how far the two crystals would react in time, or whether this interface could be grown. Other faces, endings or oxygen contents can give very different values."], "caution": "Some of these results are doubtful; see the notes after them.", "substrate": {"formula": "AgAlS2", "space_group": "I-42d", "lattice_lengths_A": [5.707, 5.707, 10.278], "face": "(101)", "cells_in_the_ending": 1, "outer_planes_before_relaxing": "S, Al at 0.4 Å, S at 1.0 Å, Al at 1.7 Å", "on_the_relaxed_bare_face": "each element's outermost atom lies at a depth of 0.0 Å for S, 1.0 Å for Al and 2.8 Å for Ag", "hse06_gap_eV": 3.19, "r2scan_rvv10_gap_without_spin_orbit_coupling_eV": 2.51, "spin_orbit_coupling_included": true, "bare_ionisation_energy_eV": 6.98, "bare_electron_affinity_eV": 3.79}, "film": {"formula": "InN", "space_group": "P6_3mc", "lattice_lengths_A": [3.54, 3.54, 5.723], "face": "(11-20)", "cells_in_the_ending": 1, "outer_planes_before_relaxing": "In₂N₂, In₂N₂ at 1.8 Å", "on_the_relaxed_bare_face": "each element's outermost atom lies at a depth of 0.0 Å for N and 0.2 Å for In", "note": "The lattice lengths are the unstrained crystal's, and the bare levels the strained film's.", "hse06_gap_eV": 0.68, "r2scan_rvv10_gap_without_spin_orbit_coupling_eV": 0.04, "spin_orbit_coupling_included": true, "bare_ionisation_energy_eV": 5.9, "bare_electron_affinity_eV": 5.21}, "fit": "2 cells of InN(11-20) on 2 of AgAlS₂(101), with [0001] along [010], in 67.1 Å² and 168 atoms; the film is strained by −0.3% and −4.1% in the plane and +2.4% along its normal", "values": {"valence_offset_eV": 0.29, "conduction_offset_eV": -2.22, "work_of_separation_J_per_m2": 1.27, "shortest_distance_across_A": 1.85, "interface_dipole_eV": -0.79, "alignment": "straddling (type I), with the lower conduction edge in InN and the higher valence edge in InN"}, "standard_errors": {}, "definitions": {"valence_offset_eV": "The film's valence edge less the substrate's.", "conduction_offset_eV": "The film's conduction edge less the substrate's.", "work_of_separation_J_per_m2": "The energy to part the interface into two relaxed slabs, with the film still strained.", "shortest_distance_across_A": "The shortest distance between an atom of the substrate and one of the film.", "interface_dipole_eV": "How far joining raises the film's levels against the substrate's, from where a common vacuum level puts them."}, "search": ["the learned potential PET-MAD, with D3's dispersion, relaxed 32 placings of 2 pairs of endings, and has a work of separation of 1.19 J/m² for this one", "AgAlS₂ ends, before relaxing and in one cell of its face, in S, Al at 0.4 Å, S at 1.0 Å, Al at 1.7 Å", "InN ends, before relaxing and in one cell of its face, in In₂N₂, In₂N₂ at 1.8 Å"], "other_endings": ["in the same DFT with AgAlS₂ ending in Ag, S at 0.6 Å, Ag at 1.2 Å, S at 2.1 Å, which ranks 0.23 J/m² behind: valence offset +0.42 eV, conduction offset −2.09 eV, dipole −0.32 eV and work of separation 1.04 J/m², with a bare ionisation energy of 6.63 eV for AgAlS₂ and N–Ag nearest across (its joined cell's furthest atom, of Ag, moved 2.33 Å; less sure, for a rearranged joined cell)"], "bonding": "shortest distance across 1.85 Å (N–Al, the film's atom first); contacts within 1.17 times their covalent radii and 0.7 Å of both atoms' shortest: N–Al 3.0 per nm² at 1.85–1.88 Å, In–S 4.5 per nm² at 2.53–2.62 Å", "structure": {"cell_A": [[5.708, 0.0, 0.0], [0.0, 11.756, 0.0], [0.0, 0.0, 56.0]], "symbols": "Ag S Ag S Al S Al S Ag S Ag S Al S Al S Ag S Ag S Al S Al S Ag S Ag S Al S Al S Ag S Ag S Al S Al S Ag S Ag S Al S Al S Ag S Ag S Al S Al S Ag S Ag S Al S Al S In In N N In In N N In In N N In In N N In In N N In In N N In In N N In In N N In In N N In In N N In In N N In In N N In In N N In In N N In In N N In In N N In In N N In In N N In In N N In In N N In In N N In In N N In In N N In In N N In In N N In In N N", "substrate_atoms": 64, "positions_from_the_learned_potential_A": [[0.2, 1.15, 7.45], [2.0, 2.58, 6.97], [0.3, 3.89, 8.23], [4.16, 0.29, 8.78], [2.78, 2.11, 8.99], [4.01, 3.88, 9.72], [2.86, 5.72, 10.37], [1.43, 1.53, 10.76], [5.69, 3.45, 11.59], [1.68, 5.26, 12.23], [2.85, 1.2, 12.85], [4.28, 3.14, 13.7], [2.85, 4.83, 14.1], [1.18, 0.77, 14.72], [0.0, 2.58, 15.35], [1.43, 4.28, 15.75], [2.85, 0.34, 16.59], [4.53, 2.15, 17.22], [2.85, 3.97, 17.84], [1.43, 0.03, 18.69], [0.0, 1.72, 19.09], [1.18, 3.54, 19.71], [0.0, 5.35, 20.34], [4.26, 1.18, 20.72], [2.87, 3.12, 21.6], [4.39, 5.07, 22.16], [0.15, 0.7, 22.68], [1.17, 2.91, 23.51], [5.44, 4.51, 24.06], [3.85, 0.83, 24.33], [2.37, 2.31, 25.28], [4.02, 3.84, 25.67], [3.05, 7.03, 7.45], [4.86, 8.45, 6.97], [3.15, 9.77, 8.23], [1.3, 6.16, 8.78], [5.63, 7.99, 8.99], [1.15, 9.76, 9.72], [0.0, 11.6, 10.37], [4.29, 7.41, 10.76], [2.83, 9.33, 11.59], [4.53, 11.14, 12.23], [5.71, 7.08, 12.85], [1.43, 9.01, 13.7], [0.0, 10.71, 14.1], [4.03, 6.64, 14.72], [2.85, 8.46, 15.35], [4.28, 10.15, 15.75], [0.0, 6.21, 16.59], [1.68, 8.03, 17.22], [5.71, 9.85, 17.84], [4.28, 5.91, 18.69], [2.85, 7.6, 19.09], [4.03, 9.42, 19.71], [2.85, 11.23, 20.34], [1.39, 7.09, 20.77], [5.39, 8.85, 21.85], [1.72, 10.56, 22.13], [2.91, 7.02, 22.88], [4.29, 8.7, 24.24], [3.01, 10.6, 24.02], [1.14, 6.25, 24.71], [0.64, 8.4, 25.47], [1.19, 10.55, 25.31], [2.05, 6.13, 48.78], [4.9, 7.74, 48.78], [4.07, 5.85, 49.03], [1.22, 8.02, 49.02], [1.9, 8.91, 47.2], [4.75, 4.97, 47.2], [4.05, 8.84, 47.16], [1.2, 5.04, 47.16], [1.91, 5.95, 45.33], [4.76, 7.93, 45.33], [4.06, 5.91, 45.36], [1.21, 7.97, 45.36], [1.9, 8.88, 43.54], [4.76, 5.0, 43.54], [4.06, 8.86, 43.54], [1.2, 5.02, 43.54], [1.9, 5.94, 41.73], [4.76, 7.94, 41.73], [4.06, 5.92, 41.73], [1.2, 7.96, 41.73], [1.9, 8.88, 39.92], [4.76, 5.0, 39.92], [4.06, 8.86, 39.92], [1.2, 5.02, 39.92], [1.9, 5.94, 38.1], [4.76, 7.94, 38.1], [4.06, 5.92, 38.1], [1.2, 7.96, 38.1], [1.9, 8.88, 36.29], [4.76, 5.0, 36.29], [4.06, 8.86, 36.29], [1.2, 5.02, 36.29], [1.9, 5.94, 34.48], [4.76, 7.94, 34.48], [4.06, 5.92, 34.48], [1.2, 7.96, 34.48], [1.9, 8.88, 32.67], [4.76, 5.0, 32.67], [4.06, 8.86, 32.67], [1.2, 5.02, 32.67], [1.88, 5.87, 30.8], [4.72, 7.87, 30.94], [4.04, 5.85, 30.83], [1.16, 7.9, 30.86], [1.8, 8.94, 29.11], [4.71, 4.95, 28.96], [3.93, 9.04, 29.29], [1.16, 4.95, 28.94], [1.83, 6.03, 27.23], [4.59, 7.94, 27.69], [3.89, 6.09, 27.38], [0.96, 8.05, 27.26], [2.05, 0.26, 48.78], [4.9, 1.86, 48.78], [4.07, 11.73, 49.03], [1.22, 2.14, 49.02], [1.9, 3.03, 47.2], [4.75, 10.85, 47.2], [4.05, 2.96, 47.16], [1.2, 10.91, 47.16], [1.91, 0.07, 45.33], [4.76, 2.05, 45.33], [4.06, 0.03, 45.36], [1.21, 2.09, 45.36], [1.9, 3.0, 43.54], [4.76, 10.88, 43.54], [4.06, 2.98, 43.54], [1.2, 10.9, 43.54], [1.9, 0.06, 41.73], [4.76, 2.06, 41.73], [4.06, 0.04, 41.73], [1.2, 2.08, 41.73], [1.9, 3.0, 39.92], [4.76, 10.88, 39.92], [4.06, 2.98, 39.92], [1.2, 10.9, 39.92], [1.9, 0.06, 38.1], [4.76, 2.06, 38.1], [4.06, 0.04, 38.1], [1.2, 2.08, 38.1], [1.9, 3.0, 36.29], [4.76, 10.88, 36.29], [4.06, 2.98, 36.29], [1.2, 10.9, 36.29], [1.9, 0.06, 34.48], [4.76, 2.06, 34.48], [4.06, 0.04, 34.48], [1.2, 2.08, 34.48], [1.9, 3.0, 32.67], [4.76, 10.88, 32.67], [4.06, 2.98, 32.67], [1.2, 10.9, 32.67], [1.94, 0.13, 30.91], [4.8, 2.13, 30.84], [4.08, 0.14, 30.95], [1.26, 2.15, 30.76], [2.01, 2.96, 28.88], [4.79, 11.0, 29.16], [4.17, 2.9, 28.93], [1.22, 10.96, 29.12], [2.14, 11.73, 27.35], [5.0, 1.9, 27.12], [4.21, 11.73, 27.32], [1.47, 2.01, 26.91]], "relaxed_positions_A": [[0.2, 1.15, 7.45], [2.0, 2.58, 6.97], [0.3, 3.89, 8.23], [4.16, 0.29, 8.78], [2.78, 2.11, 8.99], [4.01, 3.88, 9.72], [2.86, 5.72, 10.37], [1.43, 1.53, 10.76], [5.69, 3.45, 11.59], [1.68, 5.26, 12.23], [2.85, 1.2, 12.85], [4.28, 3.14, 13.7], [2.85, 4.83, 14.1], [1.18, 0.77, 14.72], [0.0, 2.58, 15.35], [1.43, 4.28, 15.75], [2.85, 0.34, 16.59], [4.53, 2.15, 17.22], [2.85, 3.97, 17.84], [1.43, 0.03, 18.69], [0.0, 1.72, 19.09], [1.18, 3.54, 19.71], [0.0, 5.35, 20.34], [4.27, 1.18, 20.74], [2.88, 3.11, 21.59], [4.39, 5.07, 22.16], [0.17, 0.7, 22.69], [1.18, 2.9, 23.51], [5.45, 4.51, 24.04], [3.85, 0.83, 24.35], [2.37, 2.32, 25.3], [4.04, 3.84, 25.68], [3.05, 7.03, 7.45], [4.86, 8.45, 6.97], [3.15, 9.77, 8.23], [1.3, 6.16, 8.78], [5.63, 7.99, 8.99], [1.15, 9.76, 9.72], [0.0, 11.6, 10.37], [4.29, 7.41, 10.76], [2.83, 9.33, 11.59], [4.53, 11.14, 12.23], [5.71, 7.08, 12.85], [1.43, 9.01, 13.7], [0.0, 10.71, 14.1], [4.03, 6.64, 14.72], [2.85, 8.46, 15.35], [4.28, 10.15, 15.75], [0.0, 6.21, 16.59], [1.68, 8.03, 17.22], [5.71, 9.85, 17.84], [4.28, 5.91, 18.69], [2.85, 7.6, 19.09], [4.03, 9.42, 19.71], [2.85, 11.23, 20.34], [1.39, 7.09, 20.77], [5.37, 8.85, 21.85], [1.72, 10.55, 22.13], [2.91, 7.04, 22.85], [4.29, 8.69, 24.26], [3.01, 10.6, 24.02], [1.16, 6.24, 24.71], [0.65, 8.39, 25.48], [1.18, 10.55, 25.32], [2.05, 6.13, 48.79], [4.91, 7.73, 48.79], [4.08, 5.84, 49.04], [1.22, 8.02, 49.03], [1.9, 8.9, 47.21], [4.76, 4.96, 47.21], [4.06, 8.83, 47.17], [1.2, 5.03, 47.17], [1.91, 5.94, 45.34], [4.77, 7.92, 45.34], [4.07, 5.9, 45.37], [1.22, 7.97, 45.37], [1.91, 8.87, 43.55], [4.76, 5.0, 43.55], [4.06, 8.85, 43.55], [1.21, 5.01, 43.55], [1.91, 5.93, 41.74], [4.76, 7.94, 41.74], [4.06, 5.91, 41.74], [1.21, 7.95, 41.74], [1.91, 8.87, 39.93], [4.76, 5.0, 39.93], [4.06, 8.85, 39.93], [1.21, 5.01, 39.93], [1.91, 5.93, 38.11], [4.76, 7.94, 38.11], [4.06, 5.91, 38.11], [1.21, 7.95, 38.11], [1.91, 8.87, 36.3], [4.76, 5.0, 36.3], [4.06, 8.85, 36.3], [1.21, 5.01, 36.3], [1.91, 5.93, 34.49], [4.76, 7.94, 34.49], [4.06, 5.91, 34.49], [1.21, 7.95, 34.49], [1.91, 8.87, 32.68], [4.76, 5.0, 32.68], [4.06, 8.85, 32.68], [1.21, 5.01, 32.68], [1.88, 5.86, 30.8], [4.72, 7.87, 30.92], [4.04, 5.85, 30.85], [1.16, 7.9, 30.87], [1.8, 8.92, 29.11], [4.71, 4.96, 28.97], [3.93, 9.03, 29.29], [1.16, 4.94, 28.95], [1.82, 6.02, 27.23], [4.56, 7.99, 27.62], [3.87, 6.12, 27.4], [0.96, 8.04, 27.27], [2.05, 0.25, 48.79], [4.91, 1.86, 48.79], [4.08, 11.72, 49.04], [1.22, 2.14, 49.03], [1.9, 3.02, 47.21], [4.76, 10.84, 47.21], [4.06, 2.96, 47.17], [1.2, 10.91, 47.17], [1.91, 0.06, 45.34], [4.77, 2.04, 45.34], [4.07, 0.02, 45.37], [1.22, 2.09, 45.37], [1.91, 2.99, 43.55], [4.76, 10.87, 43.55], [4.06, 2.98, 43.55], [1.21, 10.89, 43.55], [1.91, 0.05, 41.74], [4.76, 2.06, 41.74], [4.06, 0.04, 41.74], [1.21, 2.07, 41.74], [1.91, 2.99, 39.93], [4.76, 10.87, 39.93], [4.06, 2.98, 39.93], [1.21, 10.89, 39.93], [1.91, 0.05, 38.11], [4.76, 2.06, 38.11], [4.06, 0.04, 38.11], [1.21, 2.07, 38.11], [1.91, 2.99, 36.3], [4.76, 10.87, 36.3], [4.06, 2.98, 36.3], [1.21, 10.89, 36.3], [1.91, 0.05, 34.49], [4.76, 2.06, 34.49], [4.06, 0.04, 34.49], [1.21, 2.07, 34.49], [1.91, 2.99, 32.68], [4.76, 10.87, 32.68], [4.06, 2.98, 32.68], [1.21, 10.89, 32.68], [1.95, 0.12, 30.92], [4.8, 2.14, 30.83], [4.08, 0.14, 30.97], [1.26, 2.15, 30.77], [2.01, 2.95, 28.88], [4.79, 10.99, 29.18], [4.16, 2.9, 28.93], [1.23, 10.96, 29.13], [2.13, 11.72, 27.36], [5.0, 1.9, 27.11], [4.21, 11.74, 27.34], [1.46, 2.01, 26.92]], "largest_force_eV_per_A": 0.059}, "notes_on_the_results": {"warnings": ["r²SCAN all but closes InN's gap, so its edges are less sure."]}, "run_times": ["structure search with the learned potential PET-MAD and D3 (168 atoms): 568 s on 16 vCPUs (AMD EPYC).", "r²SCAN+rVV10 potentials and edges of a bulk crystal in our DFT code, 2 runs (4 to 8 atoms): 4 to 5 s each on 16 vCPUs (AMD EPYC).", "HSE06 band edges of a bulk crystal in our DFT code, 2 runs (4 to 8 atoms): 6 to 9 s each on 16 vCPUs (AMD EPYC).", "r²SCAN+rVV10 relaxation of a slab in our DFT code, 5 runs (64 to 168 atoms): 84 to 687 s each on 16 vCPUs (Intel Xeon).", "r²SCAN+rVV10 single point of a slab in our DFT code, 5 runs (64 to 168 atoms): 33 to 391 s each on 16 vCPUs (Intel Xeon)."]}